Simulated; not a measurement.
{"formula": "Ba2NiP3", "space_group": "P2_1/c", "property": "Bader charges", "method": {"name": "r²SCAN, with Bader's analysis of the density", "program": "our DFT code", "known_error": "In our tests on over 100 crystals, our DFT code's and VASP's mean charges of an element differed by 0.01 e in the median, and by about 0.3 e at most, in perchlorates, where our DFT code's match a calculation with all the electrons."}, "notes": ["Sites are numbered by element in the order of the structure's list, and are given only where an element's atoms differ by 0.05 e or more.", "A Bader charge is not an oxidation state: in a salt it's usually smaller, and in an alloy it also counts how the atoms share the space.", "Our own script averages the atoms' charges, and gives any maximum of the density on a bond between two like atoms of a non-metal or metalloid to those atoms.", "Electrons between the atoms, as in an electride, count as an atom's unless the density has a maximum there."], "values": {"mean_charges_e": {"Ba": 1.31, "Ni": -0.16, "P": -0.82}, "charges_of_unlike_sites_e": {"P1": -0.77, "P2": -0.9, "P3": -0.78}, "mean_basin_volumes_Å3": {"Ba": 26.5, "Ni": 17.0, "P": 24.9}}, "structure": {"cell": {"a": 6.476, "b": 6.933, "c": 12.894, "beta": 90.16}, "sites": [["Ba", "4e", 0.1184, 0.2462, 0.1623], ["Ba", "4e", 0.3284, 0.7475, 0.0588], ["Ni", "4e", 0.3947, 0.6005, 0.3019], ["P", "4e", 0.1946, 0.0962, 0.4013], ["P", "4e", 0.2049, 0.0908, 0.8966], ["P", "4e", 0.4092, 0.5825, 0.7979]], "relaxed_in": "r²SCAN", "starting_structure": "a guess, made by putting other elements into another crystal's structure, and relaxing or resizing it with learned potentials"}, "ground_state": {"method": "r²SCAN", "program": "our DFT code", "energy_above_hull_meV_per_atom": 44, "magnetic_order": "none"}, "run_times": {"this_property": ["Our DFT code, r²SCAN single point with Bader charges (24 atoms, 168 k-points): 25 s on 16 vCPUs (AMD EPYC)."]}}